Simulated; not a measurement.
{"property": "cleavage", "host": "InSb", "host_structure": "zinc-blende", "plane": "(1 1 0)", "series": ["The cleavage of zinc-blende InSb", "The cleavage of zinc-blende crystals on (1 1 0)"], "definition": "The work of separation is the energy to part the crystal at a cut, per unit area, and so is the sum of the two new faces' energies. The rigid one moves the two sides apart with no atom relaxed, and the traction is its slope with the opening. The cut is the one with the lowest relaxed work that was found in the plane's own cell, and the lowest work also counts any wider cell that was searched. Griffith's toughness is the stress intensity at which a sharp mode-I crack on this plane releases the lowest work, by anisotropic elasticity in plane strain. It is given as a range over the directions of the crack's front. It leaves out lattice trapping and plastic flow, so a ductile metal's real toughness is far higher. The z axis is the plane's normal, so a slab's upper face is (1 1 0).", "method": "r²SCAN in VASP 6.6.1 (a patched build), on 16 atoms that are 18.5 Å thick, in a cell of 4.64 × 6.56 Å, with about 12.5 Å of vacuum once they're apart. The learned potential PET-MAD ranked 2 cuts of the plane's own cell, and searched the lowest for other forms, in 34 relaxations from shakes and bursts of heat. It searched 3 doubled cells and the 2×2 one likewise, for reconstructions and stepped cuts, in 1511 more. r²SCAN then relaxed the starts that are listed, and every value and structure here is DFT's. No atom was added or removed, and a reconstruction of a longer period would be missed. Proposed forms in which a layer peels off were left out, since in a metastable crystal they begin another phase. So were clean faces on which the search's heat or hard shakes had put an atom on another element's site, or sunk one metal below another, which takes diffusion. The slab's middle, with 4 of its atoms, was held as in the crystal. The rest was relaxed on 16 k-points, and the energy is on 48 k-points, with Gaussian smearing of 0.1 eV and, where its faces differ, a dipole correction. A relaxation had that only if the slab has a gap and its two vacuum levels differ by over 1 eV. The closed cell has the same points in the plane, and its cut was opened by lengthening its third vector, with fewer points along that as it opens. All values are from plane waves to 600 eV and the PAW datasets In_d_GW and Sb_d_GW. Stresses were corrected for the basis's Pulay stress. Moments, parallel on each face, were tried on the atoms that lose bonds, in the rigid cut and in any low slab with a gap under 0.6 eV. A magnetic state is given if it's over 4 meV lower, so where moments are just setting in, a traction can be too high by a few per cent of the peak. PBEsol and r²SCAN+rVV10 repeated the key energies, and the traction at r²SCAN's peak, as single points on its structures, strained to their own lattices, but for r²SCAN+rVV10, which is on r²SCAN's. HSE06 repeated the relaxed work on the unstrained structures and 8 k-points, with r²SCAN's change to the finer mesh added. The other functionals had the starting moments of r²SCAN's magnetic states, and tried no others. Bader's charges are from critic2. Neighbours are listed out to 3.46 Å, or to 1.22 times the nearest one's distance if that is more, and gaps are those on the k-mesh. There is no spin–orbit coupling, zero-point motion or temperature.", "known_errors": "On the cases calculated so far, the main method missed its check against published measurements, most of them taken from abstracts or at second hand: Griffith's toughness was off by 31% (0.18 MPa√m) at the median of 37 measured planes of brittle crystals, and too low in 25, and the order was right in 92% of the pairs whose measurements differ by over 30%. The plane of lowest toughness was one that is seen to cleave most readily in 36 of 47 crystals. In a sample of planes, a finer k-mesh or a thicker slab moved the work by under 1%, but by 3% where a face reconstructs deeply. Single points in a second code, our DFT code, on the same structures gave most works within 2%, and all within about 4%. With dispersion a slab still attracts its images: twice the vacuum raised such functionals' works by up to 0.013 J/m², which is 3% of a layered crystal's. A harder search of the wider cells was then added wherever a wider form competes, except in metallic elements, but such a plane may have a still lower one. The traction is that of the cut of the lowest rigid work, and on the learned potential another cut's peak is over 10% lower in 4% of planes.", "rigid_work_of_separation_J_per_m2": {"r2SCAN": 1.571, "PBEsol": 1.546, "r2SCAN+rVV10": 1.777}, "relaxed_work_of_separation_J_per_m2": {"r2SCAN": 0.885, "PBEsol": 0.884, "r2SCAN+rVV10": 1.09, "HSE06": 0.848}, "agreement_on_the_lowest_work": "The methods span 0.242 J/m², or 26% of their mean size.", "peak_traction_GPa": {"r2SCAN": 9.64, "PBEsol": 9.58, "r2SCAN+rVV10": 10.2}, "agreement_on_the_traction": "The methods span 0.62 GPa, or 6% of their mean size.", "opening_at_the_peak_r2SCAN_ang": 0.69, "Griffith_toughness_r2SCAN_MPa_sqrt_m": [0.226, 0.242], "stiffness_along_the_normal_r2SCAN_GPa": 77, "cut": {"bonds_broken_in_the_cell": "2 In–Sb of 2.84 Å", "outermost_atoms": "1 In + 1 Sb on both faces", "gap_between_its_atomic_planes_ang": 2.32, "bonds_broken_per_nm2": 6.6, "rigid_work_per_broken_bond_r2SCAN_eV": 1.49}, "perfect_crystal_r2SCAN": {"space_group": "F-43m (216)", "conventional_cell_to_which_the_indices_refer": {"a_ang": 6.558}, "gap_eV": 0.0, "atoms": [{"element": "In", "neighbours_ang": "4 Sb at 2.840", "bader_charge_e": 0.52}, {"element": "Sb", "neighbours_ang": "4 In at 2.840", "bader_charge_e": -0.52}]}, "rigid_opening_r2SCAN": {"columns": ["opening_ang", "energy_J_per_m2", "traction_GPa", "gap_eV"], "rows": ["0 | 0.0 | -0.02 | 0.0", "0.15 | 0.036 | 4.46 | 0.0", "0.3 | 0.125 | 7.28 | 0.0", "0.45 | 0.248 | 8.86 | 0.0", "0.6 | 0.387 | 9.53 | 0.06", "0.69 | 0.473 | 9.64 | 0.07", "0.8 | 0.578 | 9.49 | 0.07", "1.05 | 0.805 | 8.54 | 0.07", "1.4 | 1.068 | 6.43 | 0.08", "1.9 | 1.315 | 3.58 | 0.11", "2.6 | 1.501 | 1.13 | 0.17", "3.6 | 1.556 | 0.24 | 0.25", "apart | 1.571 | – | 0.32"]}, "starts_on_the_coarser_mesh_r2SCAN": [{"start": "the rigid cut", "work_J_per_m2": 0.88, "ended": "as the one given"}, {"start": "a shake of the best", "work_J_per_m2": 0.88}], "relaxed_slab_r2SCAN": {"slab_gap_eV": 0.63, "ionisation_energy_of_the_highest_filled_level_which_may_be_a_surface_state_eV": 4.73, "outermost_atoms_of_either_face": [{"element": "Sb", "depth_ang": 0.0, "moved_outwards_ang": 0.28, "moved_sideways_ang": 0.21, "neighbours_ang": "2 In at 2.818, 1 In at 2.855", "bader_charge_e": -0.42}, {"element": "In", "depth_ang": 0.83, "moved_outwards_ang": -0.55, "moved_sideways_ang": 0.48, "neighbours_ang": "1 Sb at 2.807, 2 Sb at 2.818", "bader_charge_e": 0.46}, {"element": "In", "depth_ang": 2.49, "moved_outwards_ang": 0.11, "moved_sideways_ang": 0.03, "neighbours_ang": "3 Sb at 2.851, 1 Sb at 2.870", "bader_charge_e": 0.49}], "structure": {"cell_ang": [[4.637, 0.0, 0.0], [0.0, 6.558, 0.0], [0.0, 0.0, 28.7]], "atoms_ang": ["In 2.319 3.767 6.799", "Sb 0.000 -1.421 5.972", "In 4.637 6.535 8.462", "Sb 2.319 1.624 8.612", "In 6.956 9.864 10.918", "Sb 4.637 4.952 10.856", "In 9.275 13.117 13.206", "Sb 6.956 8.198 13.206", "In 11.594 16.396 15.525", "Sb 9.275 11.477 15.525", "In 13.912 19.702 17.813", "Sb 11.594 14.789 17.875", "In 16.231 22.931 20.269", "Sb 13.912 18.020 20.119", "In 18.550 26.722 21.932", "Sb 16.231 21.534 22.760"]}}, "run_times": ["r²SCAN relaxation of the crystal, in VASP (2 atoms): 274 s on 16 vCPUs (AMD EPYC).", "a search of cuts and their faces on the learned potential PET-MAD (16 atoms): 93 s on 16 vCPUs (AMD EPYC).", "r²SCAN relaxation of a slab, in VASP (16 atoms): 3,108 s on 16 vCPUs (AMD EPYC).", "r²SCAN relaxation of a slab, from a shake, in VASP (16 atoms): 1,480 s on 16 vCPUs (AMD EPYC).", "r²SCAN single point of the closed cell, in VASP, 2 runs (16 atoms): 305 to 1,126 s each on 16 vCPUs (AMD EPYC).", "r²SCAN single point of a slab, in VASP, 3 runs (16 atoms): 461 to 3,729 s each on 16 vCPUs (AMD EPYC).", "r²SCAN single point of a partly opened cut, in VASP, 11 runs (16 atoms): 713 to 1,655 s each on 16 vCPUs (AMD EPYC, Intel Xeon).", "PBEsol relaxation of the crystal, in VASP (2 atoms): 51 s on 16 vCPUs (AMD EPYC).", "PBEsol single point of the closed cell, in VASP (16 atoms): 599 s on 16 vCPUs (AMD EPYC).", "PBEsol single point of a slab, in VASP, 2 runs (16 atoms): 878 to 950 s each on 16 vCPUs (AMD EPYC).", "PBEsol single point of a partly opened cut, in VASP (16 atoms): 792 s on 16 vCPUs (AMD EPYC).", "r²SCAN+rVV10 single point of the closed cell, in VASP (16 atoms): 2,100 s on 16 vCPUs (Intel Xeon).", "r²SCAN+rVV10 single point of a slab, in VASP, 2 runs (16 atoms): 1,139 to 1,440 s each on 16 vCPUs (AMD EPYC).", "r²SCAN+rVV10 single point of a partly opened cut, in VASP (16 atoms): 1,707 s on 16 vCPUs (AMD EPYC).", "HSE06 single point of the closed cell, in VASP (16 atoms): 2,884 s on 32 vCPUs (AMD EPYC).", "HSE06 single point of a slab, in VASP (16 atoms): 3,208 s on 32 vCPUs (AMD EPYC).", "a search of faces in a wider cell on the learned potential PET-MAD, 4 runs (32 to 64 atoms): 785 to 3,019 s each on 16 vCPUs (AMD EPYC).", "r²SCAN phonons and stiffness of the unstrained crystal, in VASP (32 atoms): 2,986 s on 32 vCPUs (AMD EPYC)."]}